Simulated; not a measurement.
{"property": "local vibrational modes of a defect", "host": "4H-SiC", "formula": "SiC", "defect": "C on a site of Si paired with Ti on a site of Si", "symbol": "C_Si–Ti_Si", "charge": "0", "space_group_of_the_host": "P6_3mc", "series": ["Local modes of C on a site of Si paired with another defect, in 4H-SiC", "Local modes of C_Si–Ti_Si in 4H-SiC, by charge", "Local modes of C_Si–Ti_Si(0) across hosts"], "method": "Every value is calculated by DFT, and not measured, in the plane-wave PAW program VASP 6.6.1, and is in the meta-GGA r²SCAN unless it's under another method's name. The cell has 96 sites, on the lattice of r²SCAN in our DFT code, with one mean-value k-point, a cutoff of 500 eV and the PAW files C_GW_new, Si and Ti_sv_GW. Each run began with a rough one in PBEsol. The form and spin that it starts from were the lowest at this charge in HSE06, in a search of many sites, shapes and spins in our DFT code, on an earlier build, in which this charge is stable for some Fermi levels. That leaves out states whose carrier spreads into the host's bands. Such a search misses a lower form in about 4% of cases. r²SCAN relaxed that start, and moved the light atom (C#1) by ±0.02 Å along three axes. The other force constants began as the perfect supercell's in r²SCAN, with guessed springs for new bonds. Those that a local mode needs were then calculated, by further moves along it, until at least 95% of it lay along calculated moves. That analysis is by our own code. To compare methods, the screened hybrid HSE06 and the GGAs PBEsol and RPBE were each set to relax the defect in that cell, and to move it there along the highest of those modes, up to three (only the highest of a degenerate set), allowing for a small change in their shape. All keep that one lattice. Each method's own would change its values. There is no dispersion term, spin–orbit coupling, temperature or zero-point expansion of the lattice.", "lab_check": "For modes of heavier atoms, r²SCAN passed a check against 45 measured lines in semiconductors, with none in an oxide. It found no mode for one. Its harmonic values of the rest were 2.0% off on average and 9% at worst, and its changes between defects in one host were 8% off, with the right sign in 269 of the 270 that were over 3%. HSE06 was about 2% off, and PBEsol and RPBE 3 to 4% too low. Over both H and heavier atoms, 45 isotope shifts were 4.6% off. Most of the measured lines were read in abstracts, reviews and tables, and no mode in a gap of the host's bands was among them.", "known_error": "In 95 defects in oxides, nitrides and other crystals with wide gaps, a cell of about twice this size changed local modes by 0.5% on average and 2.6% at most, but for one that relaxed otherwise. A 2×2×2 k-mesh changed those of about 120 defects by 0.2% on average and 3% at most. Harder PAW files at 950 eV changed 115 defects' modes by 0.5% on average and 7% at most. Moving every atom changed three defects' by at most 0.2%. A mode near a band's edge can count as local in one cell and not in another, and one can be missed if it's weakly localised, above all in a gap, or if it lies mostly on a displaced neighbour. Under 1,000 cm⁻¹ HSE06's values, which come from its forces, are now and then rough. ", "definitions": "A local mode here lies outside the perfect crystal's phonon bands (over 1% above their top, or in a gap and 2.5% clear of them), and has at least 30% of its kinetic energy on the light atoms and their neighbours. The defect's other atoms may have modes of their own, which are given apart, and only where they were calculated and lie over 2% above the bands. The point group is that of the atoms within about 3 Å of the defect, to 0.05 Å. Modes that it makes degenerate are given as one, at their mean, since the cell's shape and its k-points can split them, and can lower the point group too. Wavenumbers are harmonic unless they're called anharmonic, and are for each element's commonest isotope. Whether a mode shows in infrared absorption or Raman scattering isn't calculated. A light atom's force constants and own wavenumbers are with every other atom held, along its three principal axes, and aren't lines of a spectrum. Its quartiles are those of the wavenumbers among which its kinetic energy along that axis is shared once all atoms move. Inside the host's bands these are rough, since they rest mostly on the perfect crystal's force constants, and are no sharp lines. A small v is a vacancy.", "structure_in_r²SCAN": {"shape": "One C lies on a 4-fold site of Si, with 4 C at 1.63 to 1.70 Å. One Ti lies on a 4-fold site of Si, with 4 C at 1.99 to 2.04 Å. Those two atoms are 3.07 Å apart.", "point_group": "C1", "atoms_Å": {"C#1": "0.000 0.000 0.000", "C#2": "1.280 0.818 -0.580", "C#3": "-1.360 0.778 -0.548", "C#4": "0.032 -1.592 -0.555", "C#5": "0.030 -0.013 1.699", "Ti#6": "3.074 -0.012 -0.062", "C#7": "4.763 0.923 -0.654"}, "largest_force_left_eV/Å": 0.002}, "electrons_in_r²SCAN": {"net_spin_μB": 0, "least_gap_within_one_spin_at_the_k_point_eV": 2.62, "energies_of_other_net_spins_above_it_unrelaxed_eV": {"2 μB": 2.57}}, "top_of_the_host's_phonon_bands_in_r²SCAN": "956 cm⁻¹, from the force constants of a perfect cell of 160 sites. Those lack the long-range field of the longest longitudinal optical waves, which may lie higher, or in a gap. Without that field a gap among the optical bands can also close, and a mode in it then isn't listed.", "local_modes": [{"r²SCAN_wavenumber_cm⁻¹": 712, "degeneracy": 1, "lies": "in the gap between the host's phonon bands, from 627 to 740 cm⁻¹", "motion": "It's mostly a motion of other atoms, with under a tenth of its kinetic energy on C#1.", "shares_of_its_kinetic_energy": {"C#3": 0.28, "C#5": 0.13, "C#2": 0.11, "C#1": 0.06, "C#4": 0.04}, "moves_for_a_longest_of_1": {"C#1": "0.41 -0.08 0.19", "C#2": "-0.39 -0.20 -0.45", "C#3": "-0.77 0.63 -0.08", "C#4": "0.09 -0.32 0.21", "C#5": "0.65 0.01 0.15", "Ti#6": "0.02 -0.10 0.01", "C#7": "0.19 0.10 -0.08"}, "changes_of_bonds_with_those_moves": {"C#1–C#2": -0.47, "C#1–C#3": 1.39, "C#1–C#4": 0.22}, "isotopes_in_r²SCAN": [{"change": "¹³C in place of ¹²C at C#1", "wavenumber_cm⁻¹": 711, "shift_cm⁻¹": -1.7}, {"change": "¹³C in place of ¹²C at C#3", "wavenumber_cm⁻¹": 705, "shift_cm⁻¹": -7.5}], "by_method_cm⁻¹": {"r²SCAN": 712, "HSE06": 735, "PBEsol": 720, "RPBE": 720}, "methods'_range_as_%_of_their_mean": 3.1}, {"r²SCAN_wavenumber_cm⁻¹": 707, "degeneracy": 1, "lies": "in the gap between the host's phonon bands, from 627 to 740 cm⁻¹", "motion": "It's mostly a motion of other atoms, with under a tenth of its kinetic energy on C#1.", "shares_of_its_kinetic_energy": {"C#3": 0.22, "C#7": 0.2, "C#4": 0.09, "C#2": 0.08, "C#5": 0.04, "Ti#6": 0.02}, "moves_for_a_longest_of_1": {"C#1": "0.19 -0.07 -0.05", "C#2": "-0.04 0.15 0.59", "C#3": "-0.45 0.02 -0.89", "C#4": "0.62 -0.16 0.10", "C#5": "-0.35 0.07 0.25", "Ti#6": "0.11 0.11 -0.05", "C#7": "-0.80 -0.38 0.36"}, "changes_of_bonds_with_those_moves": {"C#1–C#2": -0.3, "C#1–C#3": 0.85, "C#1–C#5": 0.28}, "by_method_cm⁻¹": {"r²SCAN": 707, "HSE06": 711, "PBEsol": 694, "RPBE": 700}, "methods'_range_as_%_of_their_mean": 2.5}, {"r²SCAN_wavenumber_cm⁻¹": 692, "degeneracy": 1, "lies": "in the gap between the host's phonon bands, from 627 to 740 cm⁻¹", "shares_of_its_kinetic_energy": {"C#4": 0.31, "C#1": 0.14, "C#2": 0.1, "C#5": 0.09, "C#7": 0.05, "C#3": 0.03}, "moves_for_a_longest_of_1": {"C#1": "0.10 0.59 -0.29", "C#2": "0.03 -0.25 0.50", "C#3": "0.28 0.08 -0.08", "C#4": "0.18 -0.76 -0.63", "C#5": "-0.08 0.16 0.51", "Ti#6": "-0.09 -0.04 0.02", "C#7": "0.31 0.23 -0.16"}, "changes_of_bonds_with_those_moves": {"C#1–C#2": -0.77, "C#1–C#3": -0.45, "C#1–C#4": 1.38, "C#1–C#5": 0.8}, "isotopes_in_r²SCAN": [{"change": "¹³C in place of ¹²C at C#1", "wavenumber_cm⁻¹": 688, "shift_cm⁻¹": -3.8}, {"change": "¹³C in place of ¹²C at C#4", "wavenumber_cm⁻¹": 686, "shift_cm⁻¹": -5.6}], "by_method_cm⁻¹": {"r²SCAN": 692, "HSE06": 721, "PBEsol": 707, "RPBE": 707}, "methods'_range_as_%_of_their_mean": 4.2}, {"r²SCAN_wavenumber_cm⁻¹": 683, "degeneracy": 1, "lies": "in the gap between the host's phonon bands, from 627 to 740 cm⁻¹", "motion": "It's mostly a motion of other atoms, with under a tenth of its kinetic energy on C#1.", "shares_of_its_kinetic_energy": {"C#2": 0.35, "C#3": 0.16, "C#4": 0.12, "Ti#6": 0.04, "C#7": 0.04, "C#5": 0.04, "C#1": 0.03}, "moves_for_a_longest_of_1": {"C#1": "0.29 0.03 -0.10", "C#2": "0.56 -0.68 0.47", "C#3": "-0.01 0.55 -0.39", "C#4": "-0.17 0.55 0.05", "C#5": "-0.02 0.07 -0.32", "Ti#6": "-0.16 0.05 -0.03", "C#7": "0.25 0.20 -0.11"}, "changes_of_bonds_with_those_moves": {"C#1–C#2": -0.35, "C#1–C#3": 0.59, "C#1–C#4": -0.56, "C#1–C#5": -0.23}, "isotopes_in_r²SCAN": [{"change": "¹³C in place of ¹²C at C#1", "wavenumber_cm⁻¹": 682, "shift_cm⁻¹": -1.0}, {"change": "¹³C in place of ¹²C at C#2", "wavenumber_cm⁻¹": 672, "shift_cm⁻¹": -10.6}]}, {"r²SCAN_wavenumber_cm⁻¹": 672, "degeneracy": 1, "lies": "in the gap between the host's phonon bands, from 627 to 740 cm⁻¹", "motion": "It's mostly a motion of other atoms, with under a tenth of its kinetic energy on C#1.", "shares_of_its_kinetic_energy": {"C#5": 0.46, "C#4": 0.16, "C#1": 0.1}, "moves_for_a_longest_of_1": {"C#1": "0.04 -0.18 -0.42", "C#2": "-0.02 -0.12 -0.11", "C#3": "0.07 -0.06 -0.02", "C#4": "-0.07 0.56 0.13", "C#5": "0.09 -0.06 0.99"}, "changes_of_bonds_with_those_moves": {"C#1–C#2": -0.13, "C#1–C#4": -0.88, "C#1–C#5": 1.41}, "isotopes_in_r²SCAN": [{"change": "¹³C in place of ¹²C at C#1", "wavenumber_cm⁻¹": 669, "shift_cm⁻¹": -2.4}, {"change": "¹³C in place of ¹²C at C#5", "wavenumber_cm⁻¹": 658, "shift_cm⁻¹": -13.8}]}], "light_atoms_in_r²SCAN": [{"atom": "C#1", "neighbours_Å": {"C#2": 1.626, "C#3": 1.66, "C#4": 1.687, "C#5": 1.699}, "principal_axes": [{"axis": "-0.93 -0.33 0.18", "force_constant_eV/Å²": 22.9, "own_wavenumber_cm⁻¹": 721, "quartiles_cm⁻¹": [590, 710, 850]}, {"axis": "-0.12 0.72 0.68", "force_constant_eV/Å²": 20.3, "own_wavenumber_cm⁻¹": 678, "quartiles_cm⁻¹": [580, 620, 800]}, {"axis": "-0.35 0.61 -0.71", "force_constant_eV/Å²": 20.0, "own_wavenumber_cm⁻¹": 673, "quartiles_cm⁻¹": [570, 620, 780]}]}], "bonds_by_method_Å": {"mean from C#1 to C#2, C#3 and C#4": {"r²SCAN": 1.658, "HSE06": 1.648, "PBEsol": 1.639, "RPBE": 1.647}}, "host_crystal": {"primitive_cell_Å": ["3.0779 0.0000 0.0000", "-1.5390 2.6655 0.0000", "0.0000 0.0000 10.0772"], "supercell_matrices": {"96 sites": [[4, 2, 0], [-2, 2, 0], [1, 2, 1]]}}, "run_times": ["r²SCAN relaxation, force constants and local modes, in VASP, in the small cell (96 atoms): 3,676 s on 16 vCPUs (AMD EPYC).", "HSE06 relaxation and displacements, in VASP, in the small cell (96 atoms): 1,342 s on 32 vCPUs (Intel Xeon).", "PBEsol relaxation and displacements, in VASP, in the small cell (96 atoms): 446 s on 16 vCPUs (AMD EPYC).", "RPBE relaxation and displacements, in VASP, in the small cell (96 atoms): 332 s on 16 vCPUs (AMD EPYC).", "r²SCAN single point at another spin, in VASP, in the small cell (96 atoms): 346 s on 16 vCPUs (Intel Xeon)."]}